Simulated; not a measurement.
{"series": "Adsorption of OHx on GaN(10-10), with one F on each top Ga and one H on each top N", "what_changes": "the number of H", "about": "These values are gathered from the members' own records, and the series may have further members that aren't given here. A pair of members is compared in the methods that have both. The methods disagree on it if two put it in opposite orders, each by more than any stated margin, and it's otherwise too close to tell if one is within that margin. Signs are counted likewise. A percentage is null where the mean size is within the margin. Agreement between methods doesn't show that they're right.", "quantities": [{"quantity": "adsorption energy, in eV", "methods_and_checks": ["Plane-wave PAW DFT, with one adsorbate in a periodic slab's cell. A learned potential proposed the poses, r²SCAN+rVV10 relaxed the best, and the other functionals took its lowest structure, which they relaxed again on metals and left as it was elsewhere, so another form may be lower in them. Each value is for the lowest structure found in which the adsorbate stays whole, counted from the clean slab and the free adsorbate, and is negative for binding. A member that reacted in every start, or in effect in its lowest structure, is missing. Reactions weren't searched for and no barrier was calculated, so a member with no remark on a lower product may be only metastable too. Members can also differ in their cell, as each one's coverage shows, and unlike surfaces in their slab's thickness and in how fully they're ended."], "members": [{"member": "O", "note": "1.0 per nm²; O bonded to the surface's Ga at 1.80 Å, with 1 Ga–N bond of the slab opened, reaching below the outermost atoms; its class is unchecked against measurements", "r²SCAN+rVV10": -2.2, "rev-vdW-DF2": -2.48, "RPBE-D3": -2.01, "HSE06-D3": -2.04, "ωB97M-V": -2.04}, {"member": "OH", "note": "1.0 per nm²; O bonded to the surface's Ga at 1.80 Å, hydrogen-bonded, with 1 Ga–N bond of the slab opened; its class is unchecked against measurements", "r²SCAN+rVV10": -0.8, "rev-vdW-DF2": -0.81, "RPBE-D3": -0.46, "HSE06-D3": -0.41, "ωB97M-V": -0.49}, {"member": "H2O", "note": "1.0 per nm²; hydrogen-bonded; its class is unchecked against measurements", "r²SCAN+rVV10": -0.73, "rev-vdW-DF2": -0.64, "RPBE-D3": -0.61, "HSE06-D3": -0.68, "ωB97M-V": -0.71}], "agreement": {"margin": 0.05, "all methods": {"on_each_member's_sign": {"agree": 3, "disagree": 0}, "on_each_pair's_order": {"agree": 2, "disagree": 1}}, "rev-vdW-DF2 against r²SCAN+rVV10": {"on_each_member's_sign": {"agree": 3, "disagree": 0}, "on_each_pair's_order": {"agree": 3, "disagree": 0}, "mean_difference": -0.0667, "mean_absolute_difference_as_percent_of_the_mean_size": 10.2, "mean_absolute_difference_in_changes_between_members_as_percent_of_their_mean_size": 25.2}, "RPBE-D3 against r²SCAN+rVV10": {"on_each_member's_sign": {"agree": 3, "disagree": 0}, "on_each_pair's_order": {"agree": 2, "disagree": 1}, "mean_difference": 0.217, "mean_absolute_difference_as_percent_of_the_mean_size": 17.4, "mean_absolute_difference_in_changes_between_members_as_percent_of_their_mean_size": 15.0}, "HSE06-D3 against r²SCAN+rVV10": {"on_each_member's_sign": {"agree": 3, "disagree": 0}, "on_each_pair's_order": {"agree": 2, "disagree": 1}, "mean_difference": 0.2, "mean_absolute_difference_as_percent_of_the_mean_size": 16.1, "mean_absolute_difference_in_changes_between_members_as_percent_of_their_mean_size": 23.1}, "ωB97M-V against r²SCAN+rVV10": {"on_each_member's_sign": {"agree": 3, "disagree": 0}, "on_each_pair's_order": {"agree": 2, "disagree": 1}, "mean_difference": 0.163, "mean_absolute_difference_as_percent_of_the_mean_size": 13.1, "mean_absolute_difference_in_changes_between_members_as_percent_of_their_mean_size": 19.7}}}]}